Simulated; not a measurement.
{"series": "Adsorption of the hydrides of Si, P, S and Cl on amorphous HfO₂ with 6.7 F per nm², beyond DFT", "what_changes": "the element", "about": "These values are gathered from the members' own records, and the series may have further members that aren't given here. A pair of members is compared in the methods that have both. The methods disagree on it if two put it in opposite orders, each by more than any stated margin, and it's otherwise too close to tell if one is within that margin. Signs are counted likewise. A percentage is null where the mean size is within the margin. Agreement between methods doesn't show that they're right.", "quantities": [{"quantity": "adsorption energy, in eV", "methods_and_checks": ["Plane-wave PAW DFT, with one adsorbate in a periodic slab's cell. A learned potential proposed the poses, r²SCAN+rVV10 relaxed the best, and the other functionals took its lowest structure, which they relaxed again on metals and left as it was elsewhere, so another form may be lower in them. Each value is for the lowest structure found in which the adsorbate stays whole, counted from the clean slab and the free adsorbate, and is negative for binding. A member that reacted in every start, or in effect in its lowest structure, is missing. Reactions weren't searched for and no barrier was calculated, so a member with no remark on a lower product may be only metastable too. Members can also differ in their cell, as each one's coverage shows, and unlike surfaces in their slab's thickness and in how fully they're ended. The methods beyond DFT are single points on r²SCAN+rVV10's structures. The RPA takes the whole slab and PBEsol's orbitals, and rSE adds renormalised single excitations. A CCSD(T)-corrected value is RPA+rSE's on the slab, or failing that r²SCAN+rVV10's, plus CCSD(T)'s difference from it on a capped cluster."], "members": [{"member": "SiH4", "note": "0.8 per nm²; H partly bonded to the surface's Hf at 2.50 Å, reaching below the outermost atoms; counted from a metastable form of the clean slab; in r²SCAN+rVV10 its class is unchecked against measurements; in RPA+rSE its class is unchecked against measurements", "RPA+rSE": -0.49, "RPA": -0.34, "r²SCAN+rVV10": -0.48, "rev-vdW-DF2": -0.39, "RPBE-D3": -0.44, "HSE06-D3": -0.57, "ωB97M-V": -0.53}, {"member": "H2S", "note": "0.8 per nm²; S bonded to the surface's Hf at 2.80 Å; counted from a metastable form of the clean slab; in r²SCAN+rVV10 its class is unchecked against measurements; in RPA+rSE its class is unchecked against measurements", "RPA+rSE": -0.83, "RPA": -0.78, "r²SCAN+rVV10": -0.89, "rev-vdW-DF2": -0.77, "RPBE-D3": -0.73, "HSE06-D3": -0.9, "ωB97M-V": -0.82}, {"member": "HCl", "note": "0.8 per nm²; Cl bonded to the surface's Hf at 2.69 Å, hydrogen-bonded, with 1 Hf–F bond of the slab opened; counted from a metastable form of the clean slab; the search also met a lower product of a reaction, at -1.43 eV in r²SCAN+rVV10; in r²SCAN+rVV10 its class is unchecked against measurements; in RPA+rSE its class is unchecked against measurements", "RPA+rSE": -0.56, "RPA": -0.5, "r²SCAN+rVV10": -0.71, "rev-vdW-DF2": -0.58, "RPBE-D3": -0.5, "HSE06-D3": -0.7, "ωB97M-V": -0.56}], "agreement": {"margin": 0.05, "all methods": {"on_each_member's_sign": {"agree": 3, "disagree": 0}, "on_each_pair's_order": {"agree": 2, "disagree": 0, "too_close_to_tell": 1}}, "RPA against RPA+rSE": {"on_each_member's_sign": {"agree": 3, "disagree": 0}, "on_each_pair's_order": {"agree": 3, "disagree": 0}, "mean_difference": 0.0867, "mean_absolute_difference_as_percent_of_the_mean_size": 13.8, "mean_absolute_difference_in_changes_between_members_as_percent_of_their_mean_size": 29.4}, "r²SCAN+rVV10 against RPA+rSE": {"on_each_member's_sign": {"agree": 3, "disagree": 0}, "on_each_pair's_order": {"agree": 3, "disagree": 0}, "mean_difference": -0.0667, "mean_absolute_difference_as_percent_of_the_mean_size": 11.7, "mean_absolute_difference_in_changes_between_members_as_percent_of_their_mean_size": 47.1}, "rev-vdW-DF2 against RPA+rSE": {"on_each_member's_sign": {"agree": 3, "disagree": 0}, "on_each_pair's_order": {"agree": 3, "disagree": 0}, "mean_difference": 0.0467, "mean_absolute_difference_as_percent_of_the_mean_size": 9.6, "mean_absolute_difference_in_changes_between_members_as_percent_of_their_mean_size": 35.3}, "RPBE-D3 against RPA+rSE": {"on_each_member's_sign": {"agree": 3, "disagree": 0}, "on_each_pair's_order": {"agree": 3, "disagree": 0}, "mean_difference": 0.07, "mean_absolute_difference_as_percent_of_the_mean_size": 11.2, "mean_absolute_difference_in_changes_between_members_as_percent_of_their_mean_size": 14.7}, "HSE06-D3 against RPA+rSE": {"on_each_member's_sign": {"agree": 3, "disagree": 0}, "on_each_pair's_order": {"agree": 3, "disagree": 0}, "mean_difference": -0.0967, "mean_absolute_difference_as_percent_of_the_mean_size": 15.4, "mean_absolute_difference_in_changes_between_members_as_percent_of_their_mean_size": 20.6}, "ωB97M-V against RPA+rSE": {"on_each_member's_sign": {"agree": 3, "disagree": 0}, "on_each_pair's_order": {"agree": 2, "disagree": 0, "too_close_to_tell": 1}, "mean_difference": -0.01, "mean_absolute_difference_as_percent_of_the_mean_size": 2.7, "mean_absolute_difference_in_changes_between_members_as_percent_of_their_mean_size": 14.7}}}]}